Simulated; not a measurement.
{"formula": "AcCrOSe2", "space_group": "C2/m", "property": "altermagnetism and spin splitting", "method": {"name": "r²SCAN", "program": "dft", "known_error": "Its classing of a given order agreed with a second analysis for all 137 antiferromagnets in our tests, so it is as sure as the calculated order and structure."}, "notes": ["These values belong to the calculated collinear order, which may well not be the real one, and another order would have others.", "The values leave out spin–orbit coupling.", "The remaining notes are on the crystal's structure and ground state.", "r²SCAN can give a metal moments that are too large, or that the real one lacks, and can choose the wrong order."], "caution": "The crystal's structure or ground state is in some doubt; see the notes after the results.", "values": {"is_altermagnet": false, "largest_spin_moment_within_a_sphere_μB": 2.99}, "structure": {"cell": {"a": 12.062, "b": 3.965, "c": 8.494, "beta": 90.6}, "sites": [["Cr", "2a", 0, 0, 0], ["Cr", "2d", 0, 0.5, 0.5], ["Ac", "4i", 0.2286, 0, 0.699], ["O", "4i", 0.3391, 0, 0.4459], ["Se", "4i", 0.0429, 0, 0.3037], ["Se", "4i", 0.3662, 0, 0.0274]], "relaxed_in": "r²SCAN", "starting_structure": "a guess, made by putting other elements into another crystal's structure, and relaxing or resizing it with learned potentials"}, "ground_state": {"method": "r²SCAN", "program": "dft", "energy_above_hull_meV_per_atom": 0, "magnetic_order": "antiferromagnetic", "kind_of_order_is_decided_in_this_method": false}, "notes_on_the_results": {"notes": ["In the calculated order, spins are parallel out to 4.69 Å, and opposed in all of the Cr1–Cr1 pairs at 6.35 Å and in all of the Cr2–Cr2 pairs at 6.35 Å. An element's sites are numbered as they come in the structure. The real crystal's pattern can be another.", "It isn't an altermagnet, since a translation takes one spin's atoms to the other's, which makes the two spins' bands the same at every k-point. None of the orders that were searched is one.", "The remaining notes are on the crystal's structure and ground state.", "The magnetic order is undecided, since the lowest states are too close to rank with confidence.", "The ground state's bands, in r²SCAN, touch or overlap only slightly, and that functional can close a real gap."]}}